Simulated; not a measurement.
{"formula": "CaCu6Sn2", "space_group": "P4/mmm", "property": "orbital make-up of the electronic states", "method": {"name": "r²SCAN, with Löwdin's projections of the states", "program": "our DFT code", "known_error": "In our tests on 61 crystals, our DFT code and VASP agreed within 0.05 eV on a centre and 1 point on a share nine times in ten, but another choice of orbitals often changes a share by 10 to 60% of itself, and typically moves a centre by 0.1 eV, or by 0.3 for an early metal's d and 0.7 for a metal's p."}, "notes": ["Our DFT code projects the states on free atoms' orbitals, made orthogonal by Löwdin's method, and our own script averages over energy, so counts and shares are approximate.", "A shell's centre is the mean energy of the middle 80% of its filled states, over all its element's atoms, and its marks are the means around their 10% and 90% points. Its count includes its share of the bonds, so a formally empty shell has one too.", "Energies are from the Fermi level, and states are counted down to −12 eV, or −17 for Sn 5s and Sn 5p. A shell may have gaps between its marks, so its centre is a mean and needn't be a level. Weight in a distant band can pull a mark far out, and the centre too.", "Densities of states are of both spins, and are converged to about 5%, except beside narrow peaks and in dips. Those at the Fermi level are averaged over about 0.1 eV, so beside a steep edge they take in its tail.", "The rest of the states lies in shells that aren't named, such as most elements' outer s, or in no orbital, as between the atoms. Most metals' empty p shells aren't projected on, so their neighbours' counts and shares take in part of that weight.", "The empty d shell of Ca is projected on for the shares, and not for the counts.", "The d shell of Ca is wide enough to take in part of the neighbours' states, so its weight at the Fermi level can be too high.", "These states are calculated without spin–orbit coupling, which would split Sn 5p."], "structure": {"cell": {"a": 4.262, "c": 8.383}, "sites": [["Ca", "1a", 0, 0, 0], ["Cu", "1b", 0, 0, 0.5], ["Cu", "1d", 0.5, 0.5, 0.5], ["Cu", "4i", 0, 0.5, 0.3452], ["Sn", "2h", 0.5, 0.5, 0.1705]], "relaxed_in": "r²SCAN", "starting_structure": "a guess, made by putting other elements into a known structure and scaling its cell"}, "values": {"filled_shells": {"Cu 3d": {"electrons_per_atom": 9.8, "centre_eV": -3.02, "lower_mark_eV": -4.3, "upper_mark_eV": -1.9}, "Sn 5s": {"electrons_per_atom": 1.5, "centre_eV": -7.84, "lower_mark_eV": -9.8, "upper_mark_eV": -2.5}, "Sn 5p": {"electrons_per_atom": 3.5, "centre_eV": -2.96, "lower_mark_eV": -6.2, "upper_mark_eV": -0.6}}, "states_at_the_fermi_level_per_eV_per_atom": 0.33, "mean_states_per_eV_per_atom_in_ranges_from_the_fermi_level": {"−1.5 to 0 eV": 0.43, "−0.3 to 0 eV": 0.31, "0 to 0.3 eV": 0.29, "0 to 1.5 eV": 0.29}, "shares_at_the_fermi_level_percent": {"Sn 5p": 31, "Cu 3d": 22, "Ca 3d": 12, "Sn 5s": 4, "the rest": 31}, "states_at_the_fermi_level_per_eV_per_atom_of_its_element": {"Ca 3d": 0.36, "Cu 3d": 0.11, "Sn 5s": 0.057, "Sn 5p": 0.46}}, "ground_state": {"method": "r²SCAN", "program": "our DFT code", "energy_above_hull_meV_per_atom": 91, "magnetic_order": "none"}, "notes_on_the_results": {"notes": ["Within 1.5 eV of the Fermi level the density of states, per eV and atom and averaged over about 0.1 eV, is highest (0.64) at the lower end of that range. Within 1.5 eV of the Fermi level it is lowest (0.26) at the upper end of that range."]}, "run_times": {"this_property": ["Our DFT code, r²SCAN single point with density of states, 2 runs (9 atoms, 320 k-points, 2,048-point k-mesh for the density of states): 16 to 17 s each on 16 vCPUs (AMD EPYC).", "Of these, the runs added for the analysis of the shells (methods run: r²SCAN) used 4.5 vCPU-minutes.", "Of these, the runs added for the analysis of the Fermi level (methods run: r²SCAN) used 4.3 vCPU-minutes.", "A calculation may also rest on runs that weren't added for it."]}}